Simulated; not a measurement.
{"formula": "Rb2ZrAt6", "space_group": "Fm-3m", "property": "relaxed structure and formation energy", "method": {"name": "r²SCAN+rVV10", "program": "our DFT code", "known_error": "On compounds with a large volume per atom in our tests, it missed measured formation enthalpies by 0.06 eV per atom and volumes by 1.7% on average."}, "notes": ["A learned potential took the relaxation's first steps, and DFT finished it. No distortion of lower symmetry was looked for, except any that an order of spins or orbitals brings, so the crystal may be unstable against one.", "The values with spin–orbit coupling rest on a further run, with no atom moved. All the others leave it out. In our tests on six compounds, our DFT code and VASP differed by 0.01 eV per atom on average in the coupling's effect on the formation energy.", "The hull is built from a list of measured and predicted phases of these elements, in the same method. Most of those were relaxed by a learned potential and then loosely by DFT, which in a few left the potential's cell as it was.", "Our list of phases has no other structure of this formula, so none was compared.", "Nearly all the compounds of At from which the hull is built are copies of like elements' compounds, so a missing competing phase is likelier than usual.", "Spin–orbit coupling, left out unless a result names it, is strong in At. In our r²SCAN tests it raised four astatides' formation energies by 0.2 eV per At atom, lowered KAtF₄'s by as much, and narrowed the astatides' gaps by up to 0.9 eV.", "Astatine has no stable isotope, so this crystal is radioactive.", "The gap in r²SCAN+rVV10 is typically 20 to 30% too narrow, by our tests.", "With spin–orbit coupling a gap in r²SCAN+rVV10 is usually too narrow, so it needn't be nearer the real one than the gap without."], "structure": {"cell": {"a": 11.788}, "sites": [["Rb", "8c", 0.25, 0.25, 0.25], ["Zr", "4a", 0, 0, 0], ["At", "24e", 0.2508, 0, 0]], "relaxed_in": "r²SCAN+rVV10", "before_relaxation": {"source": "a guess, made by putting other elements into another crystal's structure, with its cell estimated from like compounds, by learned potentials and a fit to DFT's volumes", "space_group": "Fm-3m", "cell": {"a": 11.774}, "sites": [["Rb", "8c", 0.25, 0.25, 0.25], ["Zr", "4a", 0, 0, 0], ["At", "24e", 0.2532, 0, 0]]}}, "values": {"formation_energy_eV_per_atom": -1.139, "energy_above_hull_meV_per_atom": 0, "band_gap_eV": 1.56, "gap_is_direct": false, "least_direct_gap_eV": 1.57, "density_g_per_cm3": 6.17, "volume_Å3_per_atom": 45.5, "magnetic_order": "none", "formation_energy_with_spin_orbit_eV_per_atom": -1.02, "band_gap_with_spin_orbit_eV": 1.07, "least_direct_gap_with_spin_orbit_eV": 1.07, "dimensions_of_bonding": 3, "is_polar": false, "nearest_neighbours_Å": {"Zr–At": 2.96, "Rb–At": 4.17}, "neighbours": {"Rb": "12 At at 4.17 Å [RbAt₁₂ cuboctahedron]", "Zr": "6 At at 2.96 Å [ZrAt₆ octahedron]", "At": "1 Zr at 2.96 Å and 4 Rb at 4.17 Å"}, "lowest_mixture_of_other_formulas": [{"formula": "ZrAt4", "space_group": "C2/c", "share_of_atoms": 0.556, "formation_energy_eV_per_atom": -0.785, "structure_is_by_analogy": true}, {"formula": "RbAt", "space_group": "Pm-3m", "share_of_atoms": 0.444, "formation_energy_eV_per_atom": -1.516, "structure_is_by_analogy": true}], "energy_above_that_mixture_meV_per_atom": -29}, "notes_on_the_results": {"notes": ["The formation energy is relative to bcc Rb, ω-Zr (lower in r²SCAN+rVV10 than its usual form) and solid At₂ (a calculated form, as the solid has never been made).", "The relaxed crystal is itself among the listed phases, one built by analogy with a form of Cs₂ZrI₆.", "No moments survive from a start with parallel spins.", "The band gap is indirect, from Γ to X. The least direct gap lies at Γ."]}, "run_times": {"relaxation_and_ground_state": ["The learned potential PET-MAD, first guess at the structure, which DFT may not use (9 atoms): 10 s on 4 vCPUs (AMD EPYC).", "Our DFT code, r²SCAN+rVV10 single point, 2 runs (9 atoms): 27 s (16 k-points) and 61 s (3×3×3 k-mesh, spin-polarised) on 4 vCPUs (Intel Xeon).", "Our DFT code, r²SCAN+rVV10 relaxation (9 atoms, 3×3×3 k-mesh, 13 steps): 4.3 min on 4 vCPUs (Intel Xeon).", "Our DFT code, r²SCAN+rVV10 relaxation (9 atoms, 5×5×5 k-mesh, 3 steps): 23 s on 16 vCPUs (Intel Xeon).", "Our DFT code, r²SCAN+rVV10 single point with band energies, 2 runs (9 atoms, 3×3×3 k-mesh): 31 s (bands at 10 k-points) and 38 s (bands at 22 k-points) on 4 vCPUs (Intel Xeon).", "Our DFT code, r²SCAN+rVV10+SOC single point with band energies, 2 runs (9 atoms, 16 k-points): 81 s (bands at 8 k-points) and 2.5 min (with a search for the band edges over many further k-points) on 16 vCPUs.", "Together these used 97 vCPU-minutes."]}}